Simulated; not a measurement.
{"formula": "HfVAt6", "space_group": "P-31m", "property": "orbital make-up of the electronic states", "method": {"name": "r²SCAN+rVV10, with Löwdin's projections of the states", "program": "our DFT code", "known_error": "In our tests on 61 crystals, our DFT code and VASP agreed within 0.05 eV on a centre and 1 point on a share nine times in ten, but another choice of orbitals often changes a share by 10 to 60% of itself, and typically moves a centre by 0.1 eV, or by 0.3 for an early metal's d and 0.7 for a metal's p."}, "notes": ["Our DFT code projects the states on free atoms' orbitals, made orthogonal by Löwdin's method, and our own script averages over energy, so counts and shares are approximate.", "A shell's centre is the mean energy of the middle 80% of its filled states, over all its element's atoms, and its marks are the means around their 10% and 90% points. Its count includes its share of the bonds, so a formally empty shell has one too.", "Energies are from the valence-band top, and states are counted down to −17 eV. A shell may have gaps between its marks, so its centre is a mean and needn't be a level. Weight in a distant band can pull a mark far out, and the centre too.", "The shares of the highest filled and the lowest empty state are means over any states that are degenerate with them. Those within 0.3 eV can differ, since a flatter band nearby can outweigh that state.", "The rest of the states lies in shells that aren't named, such as most elements' outer s, or in no orbital, as between the atoms. Most metals' empty p shells aren't projected on, so their neighbours' counts and shares take in part of that weight.", "These states are calculated without spin–orbit coupling, which would split At 6p and Hf 5d.", "The remaining notes are on the crystal's structure and ground state.", "Nearly all the compounds of At from which the hull is built are copies of like elements' compounds, so a missing competing phase is likelier than usual.", "Spin–orbit coupling, left out unless a result names it, is strong in At. In our r²SCAN tests it raised four astatides' formation energies by 0.2 eV per At atom, lowered KAtF₄'s by as much, and narrowed the astatides' gaps by up to 0.9 eV.", "Without a U, the gap in r²SCAN+rVV10 of a compound with moments on an open d shell can be several times too narrow.", "With spin–orbit coupling a gap in r²SCAN+rVV10 is usually too narrow, so it needn't be nearer the real one than the gap without.", "r²SCAN+rVV10 can choose the wrong magnetic order, or give one to a crystal that really has none."], "caution": "The crystal's structure or ground state is in some doubt; see the notes after the results.", "values": {"filled_shells": {"Hf 5d": {"electrons_per_atom": 2.7, "centre_eV": -2.86, "lower_mark_eV": -8.5, "upper_mark_eV": -1.3}, "V 3d": {"electrons_per_atom": 3.8, "centre_eV": -0.82, "lower_mark_eV": -2.8, "upper_mark_eV": 0.0}, "At 6p": {"electrons_per_atom": 5.2, "centre_eV": -2.29, "lower_mark_eV": -3.9, "upper_mark_eV": -0.8}}, "shares_within_0.3_eV_of_the_valence_band_top_percent": {"V 3d": 72, "At 6p": 24, "Hf 5d": 3, "the rest": 1}, "shares_within_0.3_eV_of_the_conduction_band_bottom_percent": {"Hf 5d": 55, "V 3d": 23, "At 6p": 19, "the rest": 4}, "shares_of_the_highest_filled_state_percent": {"V 3d": 69, "At 6p": 29, "Hf 5d": 1, "the rest": 1}, "shares_of_the_lowest_empty_state_percent": {"Hf 5d": 61, "At 6p": 21, "V 3d": 14, "the rest": 5}}, "structure": {"cell": {"a": 7.357, "c": 6.821}, "sites": [["Hf", "1a", 0, 0, 0], ["V", "1b", 0, 0, 0.5], ["At", "6k", 0.3238, 0, 0.2523]], "relaxed_in": "r²SCAN+rVV10", "starting_structure": "a guess, made by putting other elements into another crystal's structure, with its cell estimated from like compounds, by learned potentials and a fit to DFT's volumes"}, "ground_state": {"method": "r²SCAN+rVV10", "program": "our DFT code", "energy_above_hull_meV_per_atom": 0, "magnetic_order": "antiferromagnetic"}, "notes_on_the_results": {"notes": ["The remaining notes are on the crystal's structure and ground state.", "The ground state's band edges weren't searched for again with spin–orbit coupling, so its gap with that may be too wide."]}, "run_times": {"this_property": ["Our DFT code, r²SCAN+rVV10 single point with density of states (16 atoms, 48 k-points, 324-point k-mesh for the density of states, spin-polarised): 1.8 min on 16 vCPUs (Intel Xeon)."]}}